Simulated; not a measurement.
{"series": "Core-level shifts of the host's atoms around native defects in bulk 2H-MoS₂", "what_changes": "the defect, its site and its charge", "about": "These values are gathered from the members' own records, and the series may have further members that aren't given here. A pair of members is compared in the methods that have both. The methods disagree on it if two put it in opposite orders, each by more than any stated margin, and it's otherwise too close to tell if one is within that margin. Signs are counted likewise. A percentage is null where the mean size is within the margin. Agreement between methods doesn't show that they're right.", "quantities": [{"quantity": "the S 2p shift of any S that is bonded to H, or else of the defect's own S, or else of the one whose bonds it changes most, or if our count of bonds finds none, of the one within 5.5 Å that has the largest initial-state shift, against its own site in the perfect crystal (or, if it's on none, the mean of the sites), in eV", "methods_and_checks": ["Each is a ΔSCF shift in VASP, with a whole core hole, on r²SCAN's structure in a cell of 120 sites, and is positive for a higher binding energy. A small v is a vacancy. This method missed its lab check: r²SCAN's shifts of hosts' atoms were a mean 56% off those measured for the same bonds at surfaces, at interfaces and in films, mostly too large at charged defects and too small at neutral ones, and its shifts of guests were 89% off. That of Si–H in silicon had the wrong sign, and no metal's line was checked. In our tests on a few gas molecules, the frozen core of this PAW file for S made S 2p shifts about 6% larger than all-electron ΔSCF's in PySCF."], "members": [{"member": "v_Mo–v_S(0)", "note": "The S is on or near a site of its own, 2.5 Å from the nearest part of the defect, and has 2 Mo at 2.35 to 2.36 Å.", "r²SCAN": -1.11, "HSE06": -1.13, "PBEsol": -1.08}, {"member": "v_S(0)", "note": "The S is on or near a site of its own, 3.2 Å from the nearest part of the defect, and has 3 Mo at 2.36 Å. It was chosen for its initial-state shift.", "r²SCAN": -0.05, "HSE06": -0.04, "PBEsol": -0.06}, {"member": "v_S–v_S(0)", "note": "The S is on or near a site of its own, 3.1 Å from the nearest part of the defect, and has 3 Mo at 2.38 to 2.44 Å. It was chosen for its initial-state shift.", "r²SCAN": 0.07, "HSE06": 0.08, "PBEsol": 0.06}], "agreement": {"margin": 0.1, "all methods": {"on_each_member's_sign": {"agree": 1, "disagree": 0, "too_close_to_tell": 2}, "on_each_pair's_order": {"agree": 3, "disagree": 0}}, "HSE06 against r²SCAN": {"on_each_member's_sign": {"agree": 1, "disagree": 0, "too_close_to_tell": 2}, "on_each_pair's_order": {"agree": 3, "disagree": 0}, "mean_difference": 0.0, "mean_absolute_difference_as_percent_of_the_mean_size": 3.3, "mean_absolute_difference_in_changes_between_members_as_percent_of_their_mean_size": 2.5}, "PBEsol against r²SCAN": {"on_each_member's_sign": {"agree": 1, "disagree": 0, "too_close_to_tell": 2}, "on_each_pair's_order": {"agree": 3, "disagree": 0}, "mean_difference": 0.00333, "mean_absolute_difference_as_percent_of_the_mean_size": 4.1, "mean_absolute_difference_in_changes_between_members_as_percent_of_their_mean_size": 3.4}}}, {"quantity": "the Mo 3d shift of the defect's own Mo, or else of the one whose bonds it changes most, or if our count of bonds finds none, of the one within 5.5 Å that has the largest initial-state shift, against its own site in the perfect crystal (or, if it's on none, the mean of the sites), in eV", "methods_and_checks": ["Each is a ΔSCF shift in VASP, with a whole core hole, on r²SCAN's structure in a cell of 120 sites, and is positive for a higher binding energy. A small v is a vacancy. This method missed its lab check: r²SCAN's shifts of hosts' atoms were a mean 56% off those measured for the same bonds at surfaces, at interfaces and in films, mostly too large at charged defects and too small at neutral ones, and its shifts of guests were 89% off. That of Si–H in silicon had the wrong sign, and no metal's line was checked. In our test on one pair of gas molecules, the frozen core of this PAW file for Mo made the Mo 3d shift 7% larger than all-electron ΔSCF's in PySCF."], "members": [{"member": "v_S(0)", "note": "The Mo is on or near a site of its own, 2.4 Å from the nearest part of the defect, and has 5 S at 2.36 to 2.39 Å. With the hole the lowest empty level lies only 0.20 eV in PBEsol above the highest filled one, at this k-point. So some charge may have fallen towards that hole, or another final state may lie close by, and this shift is less sure.", "r²SCAN": -0.13, "HSE06": -0.1, "PBEsol": -0.14}, {"member": "v_S–v_S(0)", "note": "The Mo is on or near a site of its own, 2.3 Å from the nearest part of the defect, and has 4 S at 2.39 Å and 2 Mo at 2.85 Å. With the hole the lowest empty level lies only 0.17 eV in PBEsol above the highest filled one, at this k-point. So some charge may have fallen towards that hole, or another final state may lie close by, and this shift is less sure.", "r²SCAN": -0.15, "HSE06": -0.1, "PBEsol": -0.16}], "agreement": {"margin": 0.1, "all methods": {"on_each_member's_sign": {"agree": 0, "disagree": 0, "too_close_to_tell": 2}, "on_each_pair's_order": {"agree": 0, "disagree": 0, "too_close_to_tell": 1}}, "HSE06 against r²SCAN": {"on_each_member's_sign": {"agree": 0, "disagree": 0, "too_close_to_tell": 2}, "on_each_pair's_order": {"agree": 0, "disagree": 0, "too_close_to_tell": 1}, "mean_difference": 0.04, "mean_absolute_difference_as_percent_of_the_mean_size": 28.6, "mean_absolute_difference_in_changes_between_members_as_percent_of_their_mean_size": null}, "PBEsol against r²SCAN": {"on_each_member's_sign": {"agree": 2, "disagree": 0}, "on_each_pair's_order": {"agree": 0, "disagree": 0, "too_close_to_tell": 1}, "mean_difference": -0.01, "mean_absolute_difference_as_percent_of_the_mean_size": 7.1, "mean_absolute_difference_in_changes_between_members_as_percent_of_their_mean_size": null}}}]}